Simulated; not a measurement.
{"series": "Paramagnetic pairs with Al on a site of Ti in tetragonal SrTiO₃, at the charge +1", "what_changes": "its partner (a small v is a vacancy)", "about": "These values are gathered from the members' own records, and the series may have further members that aren't given here. A pair of members is compared in the methods that have both. The methods disagree on it if two put it in opposite orders, each by more than any stated margin, and it's otherwise too close to tell if one is within that margin. Signs are counted likewise. A percentage is null where the mean size is within the margin. Agreement between methods doesn't show that they're right.", "quantities": [{"quantity": "the principal hyperfine coupling of ¹⁷O, for the shell and along the axis where it's largest in HSE06, in MHz", "methods_and_checks": ["These are calculated by DFT in VASP, in HSE06, a dielectric-dependent PBE0, r²SCAN and PBEsol, all at HSE06's static structure, with no spin–orbit coupling. Even in the hybrids, a small isotropic part can be off by tens of per cent or more for that reason, as each record's tests on radicals show. Each cell has one k-point. For the same spin density a coupling goes as 1/S. Against measured couplings, HSE06's median error in size was 7% for nuclei other than transition-metal guests' own, which passed our check, and 39% for those, which missed it: d³ and d⁵ ions were too small, and the d⁷ and d⁸ ions of Co, Ni and Cu too large."], "members": [{"member": "F_O, S = 1/2", "note": "on site 1 of O's 2 kinds (4 Sr and 2 Ti at a mean 2.49 Å in the crystal); its own record has a further note", "HSE06": -189.0, "DD-PBE0": -176.0, "r²SCAN": -189.0, "PBEsol": -129.0}, {"member": "H_i, S = 1/2", "note": "its own record has a further note", "HSE06": -210.0, "DD-PBE0": -194.0, "r²SCAN": -212.0, "PBEsol": -144.0}], "agreement": {"margin": 1.0, "all methods": {"on_each_member's_sign": {"agree": 2, "disagree": 0}, "on_each_pair's_order": {"agree": 1, "disagree": 0}}, "DD-PBE0 against HSE06": {"on_each_member's_sign": {"agree": 2, "disagree": 0}, "on_each_pair's_order": {"agree": 1, "disagree": 0}, "mean_difference": 14.5, "mean_absolute_difference_as_percent_of_the_mean_size": 7.3, "mean_absolute_difference_in_changes_between_members_as_percent_of_their_mean_size": 14.3}, "r²SCAN against HSE06": {"on_each_member's_sign": {"agree": 2, "disagree": 0}, "on_each_pair's_order": {"agree": 1, "disagree": 0}, "mean_difference": -1.0, "mean_absolute_difference_as_percent_of_the_mean_size": 0.5, "mean_absolute_difference_in_changes_between_members_as_percent_of_their_mean_size": 9.5}, "PBEsol against HSE06": {"on_each_member's_sign": {"agree": 2, "disagree": 0}, "on_each_pair's_order": {"agree": 1, "disagree": 0}, "mean_difference": 63.0, "mean_absolute_difference_as_percent_of_the_mean_size": 31.6, "mean_absolute_difference_in_changes_between_members_as_percent_of_their_mean_size": 28.6}}}, {"quantity": "the principal hyperfine coupling of ⁸⁷Sr, for the shell and along the axis where it's largest in HSE06, in MHz", "methods_and_checks": ["These are calculated by DFT in VASP, in HSE06, a dielectric-dependent PBE0, r²SCAN and PBEsol, all at HSE06's static structure, with no spin–orbit coupling. Even in the hybrids, a small isotropic part can be off by tens of per cent or more for that reason, as each record's tests on radicals show. Each cell has one k-point. For the same spin density a coupling goes as 1/S. Against measured couplings, HSE06's median error in size was 7% for nuclei other than transition-metal guests' own, which passed our check, and 39% for those, which missed it: d³ and d⁵ ions were too small, and the d⁷ and d⁸ ions of Co, Ni and Cu too large."], "members": [{"member": "F_O, S = 1/2", "note": "on site 1 of O's 2 kinds (4 Sr and 2 Ti at a mean 2.49 Å in the crystal); its own record has a further note", "HSE06": 6.28, "DD-PBE0": 5.51, "r²SCAN": 6.02, "PBEsol": 3.39}, {"member": "H_i, S = 1/2", "note": "its own record has a further note", "HSE06": 5.72, "DD-PBE0": 5.02, "r²SCAN": 5.61, "PBEsol": 3.17}], "agreement": {"margin": 1.0, "all methods": {"on_each_member's_sign": {"agree": 2, "disagree": 0}, "on_each_pair's_order": {"agree": 0, "disagree": 0, "too_close_to_tell": 1}}, "DD-PBE0 against HSE06": {"on_each_member's_sign": {"agree": 2, "disagree": 0}, "on_each_pair's_order": {"agree": 0, "disagree": 0, "too_close_to_tell": 1}, "mean_difference": -0.735, "mean_absolute_difference_as_percent_of_the_mean_size": 12.3, "mean_absolute_difference_in_changes_between_members_as_percent_of_their_mean_size": null}, "r²SCAN against HSE06": {"on_each_member's_sign": {"agree": 2, "disagree": 0}, "on_each_pair's_order": {"agree": 0, "disagree": 0, "too_close_to_tell": 1}, "mean_difference": -0.185, "mean_absolute_difference_as_percent_of_the_mean_size": 3.1, "mean_absolute_difference_in_changes_between_members_as_percent_of_their_mean_size": null}, "PBEsol against HSE06": {"on_each_member's_sign": {"agree": 2, "disagree": 0}, "on_each_pair's_order": {"agree": 0, "disagree": 0, "too_close_to_tell": 1}, "mean_difference": -2.72, "mean_absolute_difference_as_percent_of_the_mean_size": 45.3, "mean_absolute_difference_in_changes_between_members_as_percent_of_their_mean_size": null}}}, {"quantity": "the principal hyperfine coupling of ⁴⁷Ti, for the shell and along the axis where it's largest in HSE06, in MHz", "methods_and_checks": ["These are calculated by DFT in VASP, in HSE06, a dielectric-dependent PBE0, r²SCAN and PBEsol, all at HSE06's static structure, with no spin–orbit coupling. Even in the hybrids, a small isotropic part can be off by tens of per cent or more for that reason, as each record's tests on radicals show. Each cell has one k-point. For the same spin density a coupling goes as 1/S. Against measured couplings, HSE06's median error in size was 7% for nuclei other than transition-metal guests' own, which passed our check, and 39% for those, which missed it: d³ and d⁵ ions were too small, and the d⁷ and d⁸ ions of Co, Ni and Cu too large."], "members": [{"member": "F_O, S = 1/2", "note": "on site 1 of O's 2 kinds (4 Sr and 2 Ti at a mean 2.49 Å in the crystal); its own record has a further note", "HSE06": 1.37, "DD-PBE0": 1.29, "r²SCAN": 1.95, "PBEsol": 1.13}, {"member": "H_i, S = 1/2", "note": "its own record has a further note", "HSE06": 1.35, "DD-PBE0": 1.25, "r²SCAN": 1.87, "PBEsol": 1.06}], "agreement": {"margin": 1.0, "all methods": {"on_each_member's_sign": {"agree": 2, "disagree": 0}, "on_each_pair's_order": {"agree": 0, "disagree": 0, "too_close_to_tell": 1}}, "DD-PBE0 against HSE06": {"on_each_member's_sign": {"agree": 2, "disagree": 0}, "on_each_pair's_order": {"agree": 0, "disagree": 0, "too_close_to_tell": 1}, "mean_difference": -0.09, "mean_absolute_difference_as_percent_of_the_mean_size": 6.6, "mean_absolute_difference_in_changes_between_members_as_percent_of_their_mean_size": null}, "r²SCAN against HSE06": {"on_each_member's_sign": {"agree": 2, "disagree": 0}, "on_each_pair's_order": {"agree": 0, "disagree": 0, "too_close_to_tell": 1}, "mean_difference": 0.55, "mean_absolute_difference_as_percent_of_the_mean_size": 40.4, "mean_absolute_difference_in_changes_between_members_as_percent_of_their_mean_size": null}, "PBEsol against HSE06": {"on_each_member's_sign": {"agree": 2, "disagree": 0}, "on_each_pair's_order": {"agree": 0, "disagree": 0, "too_close_to_tell": 1}, "mean_difference": -0.265, "mean_absolute_difference_as_percent_of_the_mean_size": 19.5, "mean_absolute_difference_in_changes_between_members_as_percent_of_their_mean_size": null}}}]}